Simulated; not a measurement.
{"series": "Thermal ALD on NiAl(100) from Ni(Me-amd)2", "what_changes": "the co-reactant", "about": "These values are gathered from the members' own records, and the series may have further members that aren't given here. A pair of members is compared in the methods that have both. The methods disagree on it if two put it in opposite orders, each by more than any stated margin, and it's otherwise too close to tell if one is within that margin. Signs are counted likewise. A percentage is null where the mean size is within the margin. Agreement between methods doesn't show that they're right.", "quantities": [{"quantity": "the width of the film's window of self-limited growth up to 400 °C, in K (25 for each temperature in it)", "methods_and_checks": ["Our own mean-field simulations of thermal ALD on one face of the film, every 25 °C from 50 to 650 °C, with rate constants from plane-wave DFT: rev-vdW-DF2's structures and vibrations, and each functional's single points. Doses are 10 Pa of the precursor for 2 s and 100 Pa of each co-reactant for 10 s. optB88-vdW is close kin to rev-vdW-DF2, and RPBE has no dispersion, which can give a molecule a false barrier to landing. The model has only the film's own surface and buries free carbon only where a quantity says so, so it can miss the decomposition that ends a real window. It assumes that by-products never return, so that an uphill cycle can run, that a dose of Si or B limits itself, and that just one layer of a compound film can react in a cycle, and mixes freely. It also assumes that H and a co-reactant's own species don't crowd the precursor's, though in DFT's layers they do. Many windows rest on that, so a note gives rev-vdW-DF2's value with shared crowding where it differs. Each cycle has its own list of steps, whose choice can change a carbon-bearing precursor's growth hundreds of times, and decide whether there is any. A full layer can jam, since a step's products need their whole size in it, which can give a false lack of growth. Growth can be very sensitive to those sizes: making one residue 7% smaller cut one cycle's a hundredfold, and giving fragments that differ only in H their own sizes, in place of one, moved some onsets by over 200 K, in several functionals alike. Growth counts as the film's where it's near its composition, the precursor doesn't go on depositing with its residues, and no one foreign solid stays favoured, with over one atom a nm² of its foreign elements on the face, through all the doses (in unlimited growth, the precursor's) of the last cycle, or of most of the last ones where they swing. One usually is after some dose, so a real film may be impure. Growth doesn't count as self-limited where a longer dose of the precursor, or of a co-reactant with Al or Zn, was found to raise the deposit steeply, to several layers. All four functionals put every checked deposition from a halide, a carbonyl or RuO4 too far uphill, by about half of its enthalpy's mean size, so a lack of growth, or etching, may be false even where they agree. This model missed our pass mark against published processes (70% of each outcome right, and temperatures within 50 K, better than guessing their median and 75% in order). So did an earlier version, whose cases guided its changes. It ran at its own doses, on flat faces, and is fitted to no case, but wasn't built blind to any. Growth counted, self-limited or not, at any temperature that the paper tried, unless one foreign solid stayed favoured. The figures are rev-vdW-DF2's. Its new cases are too few for a pass. Of 6 processes that grew the metal, it grew it in 3, but all of those are just old cases with one more dose. In 6 that grew an oxide or a nitride, it grew no metal, but nothing else either. For 7 precursors, its temperatures of decomposition were a mean 219 K from the published ones (42% of the absolute temperature; +162 K with its sign), or 120 K (23%; +40 K) if their carbon can become graphite, against 85 K for guessing their median. Many of the published ones are only upper bounds, and one is disputed. On the old cases, which are no test of the changes, it grew the metal in 19 of the 24 that did (RPBE in 4, and rev-vdW-DF2 in 2 if every adsorbate crowds every other), and wrongly in 3 of the 11 that didn't. It was off by 78 K (16%; +58 K) in 18 lowest reported temperatures of growth, against 47 K for guessing, and by 267 K (50%; +255 K) in 8 of decomposition, or 126 K (24%; +37 K) with graphite, against 86 K. Temperatures outside 50 to 650 °C count as those ends, and without graphite 9 of the 15 precursors didn't decompose below 650 °C. Most of the processes that grew the metal burn the ligands of Ru, Rh or Ir, and none confirms the model's growth from a chloride, or of a silicide or an aluminide. The model also missed our pass mark on published processes for Co, Cu, Ni, Pt, W and four nitrides, with no silicide or aluminide among them. They were listed beforehand, but the model was then changed after runs on closely related cycles, and a few weren't calculated. In rev-vdW-DF2 it grew the metal in 13 of 15 that did (7 if every adsorbate crowds every other, and 4 in RPBE), though two of those were only a Cu precursor's own decomposition. The count stayed at 13 until more of nitrogen's steps were added, which made it 14, but that came after these results had been seen, so the gain is no test. It grew the metal in just 2 of 12 more that had been set aside as poorer tests. It grew a conducting nitride in 2 of 10 that did, and only from 450 °C. Of 28 that gave an oxide, another nitride or nothing, it wrongly grew the conductor in 11 (4 with that crowding), and nothing in 14. With O₂ or O₃ as the only co-reactant, all 12 processes of Co, Cu, Ni and W really gave oxides, but it gave the metal in 7. It was off by a mean 122 K (23% of the absolute temperature; +89 K with its sign) in 11 lowest reported temperatures of growth, most of all on the nitrides, against 79 K for guessing their median. In 11 temperatures of decomposition, many only bounds and none on Cu or Ni, it was off by 264 K (51%; +264 K), or 135 K (26%; +84 K) with graphite, against 66 K. Those figures count as 650 °C the 2 that didn't grow below that, and the 7 that didn't decompose (1 with graphite)."], "members": [{"member": "Al(C2H5)3", "note": "Any metal from the precursor by itself grows at this compound face's rates, though it would soon cover the face, so such growth may be false. As the precursor lands, a ligand already lets go of much of its hold on the metal, so its binding includes that, and its first barriers aren't those of the whole molecule. Whether a search finds such a form is partly chance, and can make similar precursors' binding differ by over 2 eV. The precursor's carbon has no sink in the model's main runs, so any that stays shuts the face, and limits the growth by assumption. A lack of deposition by the precursor alone, or a window's upper end, is therefore no sign that it's stable. In the other limit, if its carbon can also become graphite with no barrier, which may be too easy, the precursor alone first goes on depositing at 50 °C in rev-vdW-DF2. Only bare C atoms and chains become graphite, so any other fragments can jam the face, and delay that by over 100 K. At 250 °C in rev-vdW-DF2 the cycles don't settle, but swing, and their mean is given. Such swings need the model's uniform layer, and may not be real. In rev-vdW-DF2 at 250 °C a dose converts or removes nearly all of the main solid in the one layer within reach, so with a deeper reach it might go on.", "rev-vdW-DF2": 0.0, "r²SCAN+rVV10": 0.0, "optB88-vdW": 0.0, "RPBE": 0.0}, {"member": "Al(CH3)2Cl and then H2", "note": "Any metal from the precursor by itself grows at this compound face's rates, though it would soon cover the face, so such growth may be false. As the precursor lands, a ligand already lets go of much of its hold on the metal, so its binding includes that, and its first barriers aren't those of the whole molecule. Whether a search finds such a form is partly chance, and can make similar precursors' binding differ by over 2 eV. The precursor's carbon has no sink in the model's main runs, so any that stays shuts the face, and limits the growth by assumption. A lack of deposition by the precursor alone, or a window's upper end, is therefore no sign that it's stable. In the other limit, if its carbon can also become graphite with no barrier, which may be too easy, the precursor alone first goes on depositing at 50 °C in rev-vdW-DF2. Only bare C atoms and chains become graphite, so any other fragments can jam the face, and delay that by over 100 K. Growth counts as self-limited at 275 °C in r²SCAN+rVV10, though it's unlimited at a lower temperature. Only thresholds tell the two apart, so it may still rise in step with the dose. ", "rev-vdW-DF2": 0.0, "r²SCAN+rVV10": 0.0, "optB88-vdW": 0.0, "RPBE": 0.0}, {"member": "Al(CH3)3", "note": "Any metal from the precursor by itself grows at this compound face's rates, though it would soon cover the face, so such growth may be false. As the precursor lands, a ligand already lets go of much of its hold on the metal, so its binding includes that, and its first barriers aren't those of the whole molecule. Whether a search finds such a form is partly chance, and can make similar precursors' binding differ by over 2 eV. The precursor's carbon has no sink in the model's main runs, so any that stays shuts the face, and limits the growth by assumption. A lack of deposition by the precursor alone, or a window's upper end, is therefore no sign that it's stable. In the other limit, if its carbon can also become graphite with no barrier, which may be too easy, the precursor alone first goes on depositing at 50 °C in rev-vdW-DF2. Only bare C atoms and chains become graphite, so any other fragments can jam the face, and delay that by over 100 K. In r²SCAN+rVV10 the equations couldn't be integrated at some temperatures up to 400 °C, which count as giving no growth. ", "rev-vdW-DF2": 0.0, "r²SCAN+rVV10": 0.0, "optB88-vdW": 0.0, "RPBE": 0.0}, {"member": "Al(CH3)3 and then H2", "note": "Any metal from the precursor by itself grows at this compound face's rates, though it would soon cover the face, so such growth may be false. As the precursor lands, a ligand already lets go of much of its hold on the metal, so its binding includes that, and its first barriers aren't those of the whole molecule. Whether a search finds such a form is partly chance, and can make similar precursors' binding differ by over 2 eV. The precursor's carbon has no sink in the model's main runs, so any that stays shuts the face, and limits the growth by assumption. A lack of deposition by the precursor alone, or a window's upper end, is therefore no sign that it's stable. In the other limit, if its carbon can also become graphite with no barrier, which may be too easy, the precursor alone first goes on depositing at 50 °C in rev-vdW-DF2. Only bare C atoms and chains become graphite, so any other fragments can jam the face, and delay that by over 100 K. Growth counts as self-limited at 275 to 300 °C in r²SCAN+rVV10, though it's unlimited at a lower temperature. Only thresholds tell the two apart, so it may still rise in step with the dose. In rev-vdW-DF2 at 375 °C a dose converts or removes nearly all of the main solid in the one layer within reach, so with a deeper reach it might go on.", "rev-vdW-DF2": 0.0, "r²SCAN+rVV10": 0.0, "optB88-vdW": 0.0, "RPBE": 0.0}, {"member": "Al(CH3CH(CH2)CH3)3", "note": "Any metal from the precursor by itself grows at this compound face's rates, though it would soon cover the face, so such growth may be false. As the precursor lands, a ligand already lets go of much of its hold on the metal, so its binding includes that, and its first barriers aren't those of the whole molecule. Whether a search finds such a form is partly chance, and can make similar precursors' binding differ by over 2 eV. The precursor's carbon has no sink in the model's main runs, so any that stays shuts the face, and limits the growth by assumption. A lack of deposition by the precursor alone, or a window's upper end, is therefore no sign that it's stable. In the other limit, if its carbon can also become graphite with no barrier, which may be too easy, the precursor alone first goes on depositing at 50 °C in rev-vdW-DF2. Only bare C atoms and chains become graphite, so any other fragments can jam the face, and delay that by over 100 K. At 50 and 400 °C in optB88-vdW the cycles don't settle, but swing, and their mean is given. Such swings need the model's uniform layer, and may not be real. In rev-vdW-DF2 at 200 °C a dose converts or removes nearly all of the main solid in the one layer within reach, so with a deeper reach it might go on. Near or below the simulated amounts of NH*, DFT's layers rebuild the face or react, so their saturation is unsure, and a real face may go on reacting.", "rev-vdW-DF2": 0.0, "r²SCAN+rVV10": 0.0, "optB88-vdW": 0.0, "RPBE": 0.0}, {"member": "Al(N(CH3)2)3 and then H2", "note": "Any metal from the precursor by itself grows at this compound face's rates, though it would soon cover the face, so such growth may be false. As the precursor lands, a ligand already lets go of much of its hold on the metal, so its binding includes that, and its first barriers aren't those of the whole molecule. Whether a search finds such a form is partly chance, and can make similar precursors' binding differ by over 2 eV. The precursor's carbon has no sink in the model's main runs, so any that stays shuts the face, and limits the growth by assumption. A lack of deposition by the precursor alone, or a window's upper end, is therefore no sign that it's stable. In the other limit, if its carbon can also become graphite with no barrier, which may be too easy, the precursor alone first goes on depositing at 50 °C in rev-vdW-DF2. Only bare C atoms and chains become graphite, so any other fragments can jam the face, and delay that by over 100 K. Growth counts as self-limited at 300 °C in r²SCAN+rVV10; 400 to 425 °C in optB88-vdW, though it's unlimited at a lower temperature. Only thresholds tell the two apart, so it may still rise in step with the dose. In rev-vdW-DF2 at 350 to 400 °C a dose converts or removes nearly all of the main solid in the one layer within reach, so with a deeper reach it might go on. Near or below the simulated amounts of NH* and N*, DFT's layers rebuild the face or react, so their saturation is unsure, and a real face may go on reacting.", "rev-vdW-DF2": 0.0, "r²SCAN+rVV10": 0.0, "optB88-vdW": 0.0, "RPBE": 0.0}, {"member": "AlCl3 and then H2", "note": "Any metal from the precursor by itself grows at this compound face's rates, though it would soon cover the face, so such growth may be false. As the precursor lands, a ligand already lets go of much of its hold on the metal, so its binding includes that, and its first barriers aren't those of the whole molecule. Whether a search finds such a form is partly chance, and can make similar precursors' binding differ by over 2 eV. The precursor's carbon has no sink in the model's main runs, so any that stays shuts the face, and limits the growth by assumption. A lack of deposition by the precursor alone, or a window's upper end, is therefore no sign that it's stable. In the other limit, if its carbon can also become graphite with no barrier, which may be too easy, the precursor alone first goes on depositing at 50 °C in rev-vdW-DF2. Only bare C atoms and chains become graphite, so any other fragments can jam the face, and delay that by over 100 K. Growth counts as self-limited at 425 to 475 °C in rev-vdW-DF2; 250 to 500 °C in r²SCAN+rVV10; 400 to 475 °C in optB88-vdW, though it's unlimited at a lower temperature. Only thresholds tell the two apart, so it may still rise in step with the dose.", "rev-vdW-DF2": 0.0, "r²SCAN+rVV10": 0.0, "optB88-vdW": 0.0, "RPBE": 0.0}, {"member": "AlH(CH3)2", "note": "Any metal from the precursor by itself grows at this compound face's rates, though it would soon cover the face, so such growth may be false. As the precursor lands, a ligand already lets go of much of its hold on the metal, so its binding includes that, and its first barriers aren't those of the whole molecule. Whether a search finds such a form is partly chance, and can make similar precursors' binding differ by over 2 eV. The precursor's carbon has no sink in the model's main runs, so any that stays shuts the face, and limits the growth by assumption. A lack of deposition by the precursor alone, or a window's upper end, is therefore no sign that it's stable. In the other limit, if its carbon can also become graphite with no barrier, which may be too easy, the precursor alone first goes on depositing at 50 °C in rev-vdW-DF2. Only bare C atoms and chains become graphite, so any other fragments can jam the face, and delay that by over 100 K. At 225 °C in RPBE the cycles don't settle, but swing, and their mean is given. Such swings need the model's uniform layer, and may not be real. In rev-vdW-DF2 at 250 to 350 °C a dose converts or removes nearly all of the main solid in the one layer within reach, so with a deeper reach it might go on. Near or below the simulated amounts of C*, DFT's layers rebuild the face or react, so their saturation is unsure, and a real face may go on reacting.", "rev-vdW-DF2": 0.0, "r²SCAN+rVV10": 0.0, "optB88-vdW": 0.0, "RPBE": 0.0}, {"member": "AlH3(N(CH3)3)", "note": "Any metal from the precursor by itself grows at this compound face's rates, though it would soon cover the face, so such growth may be false. As the precursor lands, a ligand already lets go of much of its hold on the metal, so its binding includes that, and its first barriers aren't those of the whole molecule. Whether a search finds such a form is partly chance, and can make similar precursors' binding differ by over 2 eV. The precursor's carbon has no sink in the model's main runs, so any that stays shuts the face, and limits the growth by assumption. A lack of deposition by the precursor alone, or a window's upper end, is therefore no sign that it's stable. In the other limit, if its carbon can also become graphite with no barrier, which may be too easy, the precursor alone first goes on depositing at 50 °C in rev-vdW-DF2. Only bare C atoms and chains become graphite, so any other fragments can jam the face, and delay that by over 100 K. In rev-vdW-DF2 at 225 to 400 °C a dose converts or removes nearly all of the main solid in the one layer within reach, so with a deeper reach it might go on. Near or below the simulated amounts of N*, DFT's layers rebuild the face or react, so their saturation is unsure, and a real face may go on reacting.", "rev-vdW-DF2": 0.0, "r²SCAN+rVV10": 0.0, "optB88-vdW": 0.0, "RPBE": 0.0}, {"member": "AlI3 and then H2", "note": "Any metal from the precursor by itself grows at this compound face's rates, though it would soon cover the face, so such growth may be false. As the precursor lands, a ligand already lets go of much of its hold on the metal, so its binding includes that, and its first barriers aren't those of the whole molecule. Whether a search finds such a form is partly chance, and can make similar precursors' binding differ by over 2 eV. The precursor's carbon has no sink in the model's main runs, so any that stays shuts the face, and limits the growth by assumption. A lack of deposition by the precursor alone, or a window's upper end, is therefore no sign that it's stable. In the other limit, if its carbon can also become graphite with no barrier, which may be too easy, the precursor alone first goes on depositing at 50 °C in rev-vdW-DF2. Only bare C atoms and chains become graphite, so any other fragments can jam the face, and delay that by over 100 K. Growth counts as self-limited at 425 to 475 °C in rev-vdW-DF2; 250 to 500 °C in r²SCAN+rVV10; 400 to 475 °C in optB88-vdW, though it's unlimited at a lower temperature. Only thresholds tell the two apart, so it may still rise in step with the dose.", "rev-vdW-DF2": 0.0, "r²SCAN+rVV10": 0.0, "optB88-vdW": 0.0, "RPBE": 0.0}], "agreement": {"margin": 25.0, "all methods but RPBE": {"on_each_member's_sign": {"agree": 0, "disagree": 0, "too_close_to_tell": 10}, "on_each_pair's_order": {"agree": 0, "disagree": 0, "too_close_to_tell": 45}}, "all methods": {"on_each_member's_sign": {"agree": 0, "disagree": 0, "too_close_to_tell": 10}, "on_each_pair's_order": {"agree": 0, "disagree": 0, "too_close_to_tell": 45}}, "r²SCAN+rVV10 against rev-vdW-DF2": {"on_each_member's_sign": {"agree": 0, "disagree": 0, "too_close_to_tell": 10}, "on_each_pair's_order": {"agree": 0, "disagree": 0, "too_close_to_tell": 45}, "mean_difference": 0.0, "mean_absolute_difference_as_percent_of_the_mean_size": null, "mean_absolute_difference_in_changes_between_members_as_percent_of_their_mean_size": null}, "optB88-vdW against rev-vdW-DF2": {"on_each_member's_sign": {"agree": 0, "disagree": 0, "too_close_to_tell": 10}, "on_each_pair's_order": {"agree": 0, "disagree": 0, "too_close_to_tell": 45}, "mean_difference": 0.0, "mean_absolute_difference_as_percent_of_the_mean_size": null, "mean_absolute_difference_in_changes_between_members_as_percent_of_their_mean_size": null}, "RPBE against rev-vdW-DF2": {"on_each_member's_sign": {"agree": 0, "disagree": 0, "too_close_to_tell": 10}, "on_each_pair's_order": {"agree": 0, "disagree": 0, "too_close_to_tell": 45}, "mean_difference": 0.0, "mean_absolute_difference_as_percent_of_the_mean_size": null, "mean_absolute_difference_in_changes_between_members_as_percent_of_their_mean_size": null}}}]}